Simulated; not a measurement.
{"property": "ideal tensile strength", "host": "InN", "host_structure": "wurtzite", "load": "tension along [0 0 0 1]", "series": ["Ideal strengths of wurtzite InN", "The ideal strength of wurtzite crystals in tension along [0 0 0 1]"], "definition": "The crystal is stretched along [0 0 0 1], which is z, with its atoms and the other five stresses relaxed. The x axis is along [2 -1 -1 0]. The ideal strength is the first peak of the true stress against the engineering strain, along a path that keeps the cell's periodicity and the symmetry that the load leaves. It is an upper bound for a crystal with no defects, and real ones usually fail far below it.", "method": "r²SCAN, PBEsol and RPBE each relaxed the crystal and followed its own path, in VASP 6.6.1 (a patched build), in a cell of 4 atoms with 2,304 k-points and Gaussian smearing of 0.1 eV. All values are from plane waves to 600 eV and the PAW datasets In_d_GW and N_GW_new. Stresses were corrected for the basis's Pulay stress. An optimiser of ours relaxed whatever the load's symmetry leaves free, until what was left should change the stress by about 1% or 0.02 GPa, though a point, even the peak, can be some 6% high where the crystal is about to give way. The highest point was then nudged, within that symmetry, and relaxed again more tightly. A fall of under 2% or 0.03 GPa isn't counted as a peak. The peak is the highest calculated point, so its strain can be off by half a step, and its stress can be about 2% low. HSE06 is a single point at r²SCAN's peak, on 144 k-points. Its stress is the slope of its energy along that path, with r²SCAN's change to the finer mesh added, so it only estimates its own peak. The runs had no spin, and at the highest stress a start from parallel moments found no lower state. r²SCAN's path was tested near its highest stress, and further back if it was unstable there. The test took the phonons by finite displacements (Phonopy), at the 8 wavevectors of a supercell of 32 atoms with 81 k-points, and long waves in every direction from the elastic constants under that stress. It misses instabilities at other wavevectors, and any that has healed by that strain. Wavevectors are in the conventional cell's reciprocal vectors. Gaps are those on the k-mesh. There is no spin–orbit coupling, zero-point motion or temperature.", "known_errors": "On the cases calculated so far, the main method missed its check against published measurements, most of them taken from abstracts or at second hand: the limit in tension should be at least the strength of the best whiskers, nanowires and sheets, and was 2.4 times that at the median of 31 axes. But it was over 10% below in 5, mostly fcc metals along [1 1 0], whose measurements are themselves doubtful. Over all, the order was right in 84% of the pairs whose measurements differ by over 30%. In a sample of cases, a finer k-mesh with less smearing moved most peaks by under 1%, but several metals' by up to 7%. Where a curve pauses, the mesh can also decide whether that pause counts as the first peak, and so change the value severalfold. Single points in a second code, our DFT code, on the same structures gave most peak stresses within 2%, and all over 1 GPa within 6%. Where PBEsol's peak was estimated in the same way as HSE06's, as a test, it missed that functional's own by 1% at the median, but by over 10% in a few cases.", "peak_stress_GPa": {"r2SCAN": 25.0, "PBEsol": 24.6, "RPBE": 18.2, "HSE06": 25.3}, "agreement": "The methods span 7.1 GPa, or 31% of their mean size.", "strain_at_the_peak_percent": {"r2SCAN": 16.3, "PBEsol": 16.5, "RPBE": 14.2}, "how_the_path_ends": {"r2SCAN, PBEsol and RPBE": "The stress passes through a smooth peak."}, "earlier_instability": "In r²SCAN no tested phonon or long wave is clearly unstable at a strain of 15.0%, where the stress is 99% of its highest.", "peak_stress_over_modulus_under_this_load_r2SCAN": 0.138, "unstrained_crystal": {"space_group": "P6_3mc (186)", "conventional_cell_to_which_the_indices_refer": {"r2SCAN": {"a_ang": 3.547, "c_ang": 5.722, "gamma": 120.0}, "PBEsol": {"a_ang": 3.536, "c_ang": 5.711, "gamma": 120.0}, "RPBE": {"a_ang": 3.61, "c_ang": 5.835, "gamma": 120.0}}, "modulus_under_this_load_from_the_elastic_constants_r2SCAN_GPa": 181, "the_same_from_a_parabola_through_the_path's_first_three_points_r2SCAN_GPa": 184, "structure_r2SCAN": {"cell_ang": [[3.547, 0.0, 0.0], [-1.774, 3.072, 0.0], [0.0, 0.0, 5.722]], "atoms_ang": ["In 0.000 2.048 -0.007", "In 1.774 1.024 2.854", "N 0.000 2.048 2.164", "N 1.774 1.024 5.025"]}}, "path_r2SCAN": {"columns": ["strain_percent", "stress_GPa", "energy_meV_per_atom", "volume_change_percent", "strain_along_x_percent", "strain_along_y_percent", "the_In–N_bond_that_stretches_most_ang", "gap_eV"], "rows": ["0.0 | -0.02 | 0.0 | 0.0 | 0.0 | 0.0 | 2.171 | 0.0", "1.0 | 1.84 | 0.9 | 0.5 | -0.3 | -0.3 | 2.177 | 0.0", "2.5 | 4.66 | 5.5 | 1.2 | -0.6 | -0.7 | 2.188 | 0.0", "5.0 | 9.62 | 22.5 | 2.5 | -1.2 | -1.2 | 2.213 | 0.0", "7.5 | 14.5 | 50.9 | 3.9 | -1.7 | -1.7 | 2.245 | 0.0", "10.0 | 18.9 | 90.1 | 5.5 | -2.1 | -2.1 | 2.286 | 0.0", "12.5 | 22.6 | 138.5 | 7.3 | -2.3 | -2.3 | 2.338 | 0.0", "15.0 | 24.8 | 193.6 | 9.5 | -2.4 | -2.4 | 2.412 | 0.0", "16.3 | 25.0 | 224.6 | 10.9 | -2.3 | -2.3 | 2.467 | 0.0", "16.9 | 25.0 | 238.3 | 11.6 | -2.3 | -2.3 | 2.491 | 0.0", "17.5 | 24.7 | 251.4 | 12.2 | -2.3 | -2.3 | 2.518 | 0.0", "18.1 | 24.4 | 265.5 | 13.0 | -2.2 | -2.2 | 2.547 | 0.0", "18.8 | 23.8 | 279.6 | 13.8 | -2.1 | -2.1 | 2.58 | 0.0", "20.0 | 21.6 | 306.0 | 15.7 | -1.8 | -1.8 | 2.665 | 0.0"]}, "tests_of_stability_r2SCAN": {"columns": ["strain_percent", "lowest_phonon", "stiffness_of_the_softest_long_wave_GPa"], "rows": ["15.0 | 1.84 THz at q = (0, 0, 0.5) | 25.8"]}, "path_PBEsol_strain_percent_and_stress_GPa": "0.0 -0.01; 1.0 1.77; 2.5 4.55; 5.0 9.32; 7.5 14.0; 10.0 18.3; 12.5 22.0; 15.0 24.3; 16.5 24.6; 17.0 24.6; 17.5 24.4; 18.1 24.1; 18.8 23.6; 20.0 21.5", "path_RPBE_strain_percent_and_stress_GPa": "0.0 0.01; 1.0 1.65; 2.5 4.17; 5.0 8.34; 7.5 12.2; 10.0 15.5; 12.5 17.8; 14.2 18.2; 15.0 18.1; 15.6 17.9; 16.2 17.6; 17.5 16.2", "at_the_highest_stress_r2SCAN": {"space_group": "P6_3mc (186)", "stresses_xx_yy_zz_yz_xz_xy_GPa_tension_positive": [-0.02, -0.02, 25.0, 0.0, 0.0, 0.0], "bonds_in_the_cell_with_their_lengths_unstrained_and_here_ang": ["2 In–N: 2.17 to 2.47", "6 In–N: 2.16 to 2.18"], "structure": {"cell_ang": [[3.464, 0.0, 0.0], [-1.732, 3.0, 0.0], [0.0, 0.0, 6.657]], "atoms_ang": ["In 0.000 2.000 0.021", "In 1.732 1.000 3.350", "N 0.000 2.000 2.489", "N 1.732 1.000 5.817"]}}, "gaps_there_on_HSE06's_mesh_eV": {"HSE06": 0.0, "r2SCAN": 0.0}, "run_times": ["r²SCAN relaxation of the crystal, in VASP (4 atoms): 453 s on 16 vCPUs (AMD EPYC).", "r²SCAN relaxations along the path, in VASP, 2 runs (4 atoms): 521 to 1,225 s each on 16 vCPUs (AMD EPYC).", "r²SCAN single point at the peak, and a trial of moments, in VASP (4 atoms): 275 s on 16 vCPUs (AMD EPYC).", "HSE06 single point at the peak, in VASP (4 atoms): 1,515 s on 32 vCPUs (AMD EPYC).", "r²SCAN single point at the peak, in VASP (4 atoms): 23 s on 16 vCPUs (AMD EPYC).", "r²SCAN phonons and stiffness of the unstrained crystal, in VASP (32 atoms): 7,114 s on 32 vCPUs (AMD EPYC).", "r²SCAN phonons and stiffness of the strained crystal, in VASP (32 atoms): 11,606 s on 32 vCPUs (AMD EPYC).", "PBEsol relaxation of the crystal, in VASP (4 atoms): 81 s on 16 vCPUs (AMD EPYC).", "PBEsol relaxations along the path, in VASP (4 atoms): 732 s on 16 vCPUs (Intel Xeon).", "RPBE relaxation of the crystal, in VASP (4 atoms): 126 s on 16 vCPUs (AMD EPYC).", "RPBE relaxations along the path, in VASP (4 atoms): 815 s on 16 vCPUs (AMD EPYC)."]}